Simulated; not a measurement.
{"formula": "La5CoSi2", "space_group": "Pbam", "property": "plasma frequency and Fermi velocity", "method": {"name": "r²SCAN", "program": "The DFT code and BoltzTraP2 26.3.1", "known_error": "In our tests on 28 metals, its plasma frequencies missed the measured ones by 13% in the median and were mostly too high, most of all in the magnets Fe and FeSn, at 1.7 and 2.6 times the measured."}, "notes": ["BoltzTraP2 interpolated the bands from 570 irreducible k-points. The sums over the Fermi surface are at 300 K, without spin–orbit coupling. The plasma frequency is Drude's, unscreened. All electrons are taken to have one mean free path λ, which isn't calculated. Correlations that make electrons heavier are left out."], "structure": {"cell": {"a": 8.042, "b": 11.949, "c": 4.676}, "sites": [["La", "2a", 0, 0, 0], ["La", "4g", 0.124, 0.3044, 0], ["La", "4h", 0.1999, 0.5712, 0.5], ["Co", "2c", 0, 0.5, 0], ["Si", "4h", 0.0861, 0.8314, 0.5]], "relaxed_in": "r²SCAN", "starting_structure": "a guess, made by putting other elements into another crystal's structure, and relaxing or resizing it with learned potentials"}, "values": {"plasma_frequency_eV": 2.04, "rms_fermi_velocity_1e5_m_per_s": 2.56, "resistivity_times_mean_free_path_1e-16_ohm_m2": 32.6, "lowest_plasma_frequency_eV": 1.8, "highest_plasma_frequency_eV": 2.37, "resistivity_times_mean_free_path_along_best_axis_1e-16_ohm_m2": 25.8, "resistivity_times_mean_free_path_along_worst_axis_1e-16_ohm_m2": 38.0}, "ground_state": {"method": "r²SCAN", "program": "dft", "energy_above_hull_meV_per_atom": 0, "magnetic_order": "none"}, "notes_on_the_results": {"notes": ["The plasma frequency is 2.37 eV along c, 1.92 along b and 1.80 along a, with a root mean square of 2.04. On their own k-mesh, these sums have 0.68 states per eV and atom at the Fermi level.", "The resistivity times λ is 25.8 × 10⁻¹⁶ Ω m² along c, 37.1 along b and 38.0 along a, with a harmonic mean of 32.6."]}, "run_times": {"this_property": ["r²SCAN single point with band energies, 7 runs (16 atoms, 120 k-points): from 19 s (bands at 40 k-points) to 57 s (bands at 320 k-points) on 16 vCPUs (AMD EPYC), summing to 4.6 min.", "BoltzTraP2, band interpolation and Boltzmann transport, 4 runs (16 atoms, 10 bands): from 3 s (40 irreducible k-points) to 4 s (570 irreducible k-points) on 4 vCPUs (Intel Xeon), summing to 13 s.", "Together these used 75 vCPU-minutes."]}}